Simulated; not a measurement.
{"material": "P4/nmm WO₃(001) on P2₁/m HfS₃(001)", "family": "junctions of semiconductors and insulators", "design": {"substrate": "HfS3", "film": "WO3", "fit": 1}, "method": "One abrupt interface between two stoichiometric slabs in vacuum, at 0 K, with the film strained to the substrate. Indices are on the axes of each space group's standard setting. Each crystal was relaxed beforehand in r²SCAN+rVV10 in VASP. The learned potential PET-MAD ranked its faces and endings, and with D3 chose the arrangement, and but for magnetic metals and some other magnets set the film's thinning and inner displacements and each slab's far face, which DFT holds as they are. r²SCAN+rVV10 in our DFT code (PAW, 480 eV, dipole correction) relaxed up to 6 Å on each side of the interface, and the same atoms of each slab alone, for up to three pairs of endings. The values are those of the pair with the highest work of separation less the cost of its two cuts, which is the potential's less what the bare slabs gain in DFT. Band edges are those of the unstrained bulk crystals in HSE06, plus any spin–orbit shift from r²SCAN in VASP, lined up by the atoms' potentials in each slab's middle, and followed to the interface along any field there.", "check_against_measurements": {"summary": "The valence offsets were compared with published measurements on 103 pairs, whatever face was measured, and the conduction offsets on 40, many of them derived from measured gaps. They were 0.91 and 0.93 eV off (root mean square). Half of the valence offsets were within 0.38 eV, but 19 missed by over 1 eV, and the worst by 3.9 eV. Sorted afterwards, those with a face that is said to be made neutral by a partly filled plane, or with a warning of a field, did no better than predicting no change, and those with a gap of over 6 eV were about 1.2 eV off. The work and the dipole are unchecked. About a fifth of the library was added after this comparison: most of its magnets, ordered alloys and semimetals, every crystal of over 24 atoms, and those with Pr, Nd or a noble gas.", "properties": {"valence offset": {"bar": "missed, with a mean error in a change of 0.92 eV, against a bar of 0.35 and 1.76 for predicting no change", "least_change_taken_as_resolved": "0.95 eV"}, "conduction offset": {"bar": "missed, with a mean error in a change of 0.70 eV, against a bar of 0.35 and 1.42 for predicting no change", "least_change_taken_as_resolved": "0.95 eV"}}}, "warnings": ["Nothing tests how far the two crystals would react in time, or whether this interface could be grown. Other faces, endings or oxygen contents can give very different values."], "caution": "Some of these results are doubtful; see the notes after them.", "substrate": {"formula": "HfS3", "space_group": "P2_1/m", "lattice_lengths_A": [5.096, 3.591, 8.996], "face": "(001)", "cells_in_the_ending": 1, "outer_planes_before_relaxing": "S₂, Hf at 1.6 Å, S at 2.5 Å", "on_the_relaxed_bare_face": "each element's outermost atom lies at a depth of 0.0 Å for S and 1.6 Å for Hf", "hse06_gap_eV": 1.94, "r2scan_rvv10_gap_without_spin_orbit_coupling_eV": 1.41, "spin_orbit_coupling_included": true, "bare_ionisation_energy_eV": 6.54, "bare_electron_affinity_eV": 4.61}, "film": {"formula": "WO3", "space_group": "P4/nmm", "lattice_lengths_A": [5.302, 5.302, 3.92], "face": "(001)", "cells_in_the_ending": 1, "outer_planes_before_relaxing": "O, WO₄ at 2.0 Å, W at 2.3 Å (the cut goes through a plane of O₂, and leaves it partly filled, with O)", "on_the_relaxed_bare_face": "each element's outermost atom lies at a depth of 0.0 Å for O and 1.7 Å for W", "note": "The lattice lengths are the unstrained crystal's, and the bare levels the strained film's.", "hse06_gap_eV": 1.66, "r2scan_rvv10_gap_without_spin_orbit_coupling_eV": 0.94, "spin_orbit_coupling_included": true, "bare_ionisation_energy_eV": 8.88, "bare_electron_affinity_eV": 7.21}, "fit": "2 cells of WO₃(001) on 3 of HfS₃(001), with [100] along [100], in 54.9 Å² and 168 atoms; the film is strained by +1.6% and −3.9% in the plane and +1.9% along its normal", "values": {"valence_offset_eV": -1.91, "conduction_offset_eV": -2.18, "work_of_separation_J_per_m2": 0.15, "shortest_distance_across_A": 3.08, "interface_dipole_eV": 0.43, "alignment": "a broken gap (type III), with the lower conduction edge in WO₃ and the higher valence edge in HfS₃"}, "standard_errors": {"valence_offset_eV": 0.2, "conduction_offset_eV": 0.2, "interface_dipole_eV": 0.2}, "definitions": {"valence_offset_eV": "The film's valence edge less the substrate's.", "conduction_offset_eV": "The film's conduction edge less the substrate's.", "work_of_separation_J_per_m2": "The energy to part the interface into two relaxed slabs, with the film still strained.", "shortest_distance_across_A": "The shortest distance between an atom of the substrate and one of the film.", "interface_dipole_eV": "How far joining raises the film's levels against the substrate's, from where a common vacuum level puts them.", "standard_errors": "Rough allowances for tied endings, a field in a slab, charge in r²SCAN's bands or a semimetal's gap on the k-mesh. They aren't statistical, and leave out the method's own error."}, "search": ["the learned potential PET-MAD, with D3's dispersion, relaxed 32 placings, and has a work of separation of 0.23 J/m² for this one", "HfS₃ ends, before relaxing and in one cell of its face, in S₂, Hf at 1.6 Å, S at 2.5 Å", "WO₃ ends, before relaxing and in one cell of its face, in O, WO₄ at 2.0 Å, W at 2.3 Å (the cut goes through a plane of O₂, and leaves it partly filled, with O)"], "other_endings": [], "bonding": "shortest distance across 3.08 Å (O–S, the film's atom first); contacts within 1.17 times their covalent radii and 0.7 Å of both atoms' shortest: none", "structure": {"cell_A": [[0.0, 5.096, 0.0], [-10.773, 0.0, 0.0], [0.0, 0.0, 64.0]], "symbols": "S S Hf S S Hf S S S S Hf S S Hf S S S S Hf S S Hf S S S S Hf S S Hf S S S S Hf S S Hf S S S S Hf S S Hf S S S S Hf S S Hf S S S S Hf S S Hf S S S S Hf S S Hf S S O W O O O O W O O W O O O O W O O W O O O O W O O W O O O O W O O W O O O O W O O W O O O O W O O W O O O O W O O W O O O O W O O W O O O O W O O W O O O O W O O W O O O O W O O W O O O O W O", "substrate_atoms": 72, "positions_from_the_learned_potential_A": [[-6.28, 4.94, 6.85], [-6.29, 1.92, 6.86], [-4.49, 0.88, 8.41], [-4.49, 3.43, 9.31], [-6.29, 0.87, 10.26], [-6.28, 3.42, 11.15], [-4.49, 2.38, 12.7], [-4.49, 4.45, 12.71], [-6.28, 1.02, 15.76], [-6.28, 3.1, 15.77], [-4.49, 2.05, 17.32], [-4.49, 4.6, 18.22], [-6.28, 2.05, 19.17], [-6.28, 4.6, 20.07], [-4.49, 3.56, 21.62], [-4.49, 0.54, 21.63], [-6.28, 2.2, 24.67], [-6.28, 4.28, 24.69], [-4.49, 3.23, 26.23], [-4.5, 0.69, 27.12], [-6.28, 3.23, 28.08], [-6.28, 0.68, 29.0], [-4.47, 4.74, 30.5], [-4.47, 1.72, 30.51], [-2.69, 4.94, 6.85], [-2.7, 1.92, 6.86], [-0.9, 0.88, 8.41], [-0.9, 3.43, 9.31], [-2.69, 0.87, 10.26], [-2.69, 3.42, 11.15], [-0.9, 2.38, 12.7], [-0.9, 4.45, 12.71], [-2.69, 1.02, 15.76], [-2.69, 3.1, 15.77], [-0.9, 2.05, 17.32], [-0.9, 4.6, 18.22], [-2.69, 2.05, 19.17], [-2.69, 4.6, 20.07], [-0.9, 3.56, 21.62], [-0.9, 0.54, 21.63], [-2.69, 2.2, 24.67], [-2.69, 4.28, 24.69], [-0.9, 3.23, 26.23], [-0.88, 0.69, 27.12], [-2.69, 3.23, 28.07], [-2.69, 0.68, 28.96], [-0.91, 4.74, 30.5], [-0.92, 1.72, 30.51], [-9.87, 4.94, 6.85], [-9.88, 1.92, 6.86], [-8.08, 0.88, 8.41], [-8.08, 3.43, 9.31], [-9.88, 0.87, 10.26], [-9.87, 3.42, 11.15], [-8.08, 2.38, 12.7], [-8.08, 4.45, 12.71], [-9.87, 1.02, 15.76], [-9.87, 3.1, 15.77], [-8.08, 2.05, 17.32], [-8.08, 4.6, 18.22], [-9.87, 2.05, 19.17], [-9.87, 4.6, 20.07], [-8.08, 3.56, 21.62], [-8.08, 0.54, 21.63], [-9.87, 2.2, 24.67], [-9.87, 4.28, 24.69], [-8.08, 3.23, 26.23], [-8.08, 0.69, 27.14], [-9.87, 3.23, 28.08], [-9.87, 0.68, 29.0], [-8.08, 4.74, 30.55], [-8.08, 1.72, 30.55], [-2.72, 0.67, 57.15], [-2.72, 0.68, 55.47], [-3.97, 4.36, 55.13], [-4.23, 1.85, 55.18], [-1.48, 2.1, 55.15], [-1.21, 4.61, 55.17], [-5.41, 3.23, 54.71], [-2.72, 0.69, 53.1], [-5.41, 3.22, 52.99], [-2.72, 0.68, 51.36], [-4.07, 4.5, 51.02], [-4.07, 1.95, 51.03], [-1.38, 1.95, 51.02], [-1.37, 4.5, 51.02], [-5.42, 3.23, 50.69], [-2.72, 0.68, 49.08], [-5.42, 3.23, 48.97], [-2.72, 0.68, 47.37], [-4.07, 4.5, 47.03], [-4.07, 1.95, 47.03], [-1.38, 1.95, 47.03], [-1.37, 4.5, 47.03], [-5.42, 3.23, 46.69], [-2.72, 0.68, 45.09], [-5.42, 3.23, 44.98], [-2.72, 0.68, 43.37], [-4.07, 4.5, 43.04], [-4.07, 1.95, 43.04], [-1.38, 1.95, 43.04], [-1.37, 4.5, 43.03], [-5.42, 3.23, 42.7], [-2.72, 0.68, 41.1], [-5.42, 3.23, 40.98], [-2.72, 0.68, 39.38], [-4.07, 4.5, 39.04], [-4.07, 1.95, 39.04], [-1.38, 1.95, 39.04], [-1.37, 4.5, 39.04], [-5.41, 3.23, 38.7], [-2.72, 0.69, 37.05], [-5.41, 3.23, 36.95], [-2.72, 0.67, 35.34], [-3.9, 4.39, 34.87], [-4.18, 1.81, 34.9], [-1.55, 2.07, 34.85], [-1.26, 4.65, 34.92], [-5.43, 3.22, 34.63], [-5.5, 3.23, 32.94], [-8.11, 0.67, 57.15], [-8.1, 0.68, 55.47], [-9.35, 4.36, 55.13], [-9.62, 1.85, 55.18], [-6.87, 2.1, 55.15], [-6.6, 4.61, 55.17], [-0.02, 3.23, 54.71], [-8.11, 0.69, 53.1], [-0.03, 3.22, 52.99], [-8.11, 0.68, 51.36], [-9.45, 4.5, 51.02], [-9.46, 1.95, 51.03], [-6.77, 1.95, 51.02], [-6.76, 4.5, 51.02], [-0.03, 3.23, 50.69], [-8.11, 0.68, 49.08], [-0.03, 3.23, 48.97], [-8.11, 0.68, 47.37], [-9.45, 4.5, 47.03], [-9.46, 1.95, 47.03], [-6.77, 1.95, 47.03], [-6.76, 4.5, 47.03], [-0.03, 3.23, 46.69], [-8.11, 0.68, 45.09], [-0.03, 3.23, 44.98], [-8.11, 0.68, 43.37], [-9.45, 4.5, 43.04], [-9.46, 1.95, 43.04], [-6.77, 1.95, 43.04], [-6.76, 4.5, 43.03], [-0.03, 3.23, 42.7], [-8.11, 0.68, 41.1], [-0.03, 3.23, 40.98], [-8.11, 0.68, 39.38], [-9.45, 4.5, 39.04], [-9.46, 1.95, 39.04], [-6.77, 1.95, 39.04], [-6.76, 4.5, 39.04], [-0.03, 3.23, 38.7], [-8.11, 0.69, 37.08], [-0.04, 3.22, 36.95], [-8.11, 0.67, 35.38], [-9.27, 4.37, 34.94], [-9.57, 1.79, 34.94], [-6.95, 2.08, 34.92], [-6.64, 4.67, 34.95], [-0.02, 3.21, 34.63], [-10.71, 3.25, 32.94]], "relaxed_positions_A": [[-6.28, 4.94, 6.85], [-6.29, 1.92, 6.86], [-4.49, 0.88, 8.41], [-4.49, 3.43, 9.31], [-6.29, 0.87, 10.26], [-6.28, 3.42, 11.15], [-4.49, 2.38, 12.7], [-4.49, 4.45, 12.71], [-6.28, 1.02, 15.76], [-6.28, 3.1, 15.77], [-4.49, 2.05, 17.32], [-4.49, 4.6, 18.22], [-6.28, 2.05, 19.17], [-6.28, 4.6, 20.07], [-4.49, 3.56, 21.62], [-4.49, 0.54, 21.63], [-6.28, 2.2, 24.67], [-6.28, 4.28, 24.69], [-4.49, 3.23, 26.23], [-4.5, 0.69, 27.13], [-6.29, 3.23, 28.09], [-6.28, 0.69, 29.01], [-4.47, 4.74, 30.53], [-4.47, 1.73, 30.53], [-2.69, 4.94, 6.85], [-2.7, 1.92, 6.86], [-0.9, 0.88, 8.41], [-0.9, 3.43, 9.31], [-2.69, 0.87, 10.26], [-2.69, 3.42, 11.15], [-0.9, 2.38, 12.7], [-0.9, 4.45, 12.71], [-2.69, 1.02, 15.76], [-2.69, 3.1, 15.77], [-0.9, 2.05, 17.32], [-0.9, 4.6, 18.22], [-2.69, 2.05, 19.17], [-2.69, 4.6, 20.07], [-0.9, 3.56, 21.62], [-0.9, 0.54, 21.63], [-2.69, 2.2, 24.67], [-2.69, 4.28, 24.69], [-0.9, 3.23, 26.23], [-0.89, 0.69, 27.13], [-2.69, 3.23, 28.08], [-2.69, 0.69, 28.97], [-0.92, 4.74, 30.52], [-0.91, 1.72, 30.54], [-9.87, 4.94, 6.85], [-9.88, 1.92, 6.86], [-8.08, 0.88, 8.41], [-8.08, 3.43, 9.31], [-9.88, 0.87, 10.26], [-9.87, 3.42, 11.15], [-8.08, 2.38, 12.7], [-8.08, 4.45, 12.71], [-9.87, 1.02, 15.76], [-9.87, 3.1, 15.77], [-8.08, 2.05, 17.32], [-8.08, 4.6, 18.22], [-9.87, 2.05, 19.17], [-9.87, 4.6, 20.07], [-8.08, 3.56, 21.62], [-8.08, 0.54, 21.63], [-9.87, 2.2, 24.67], [-9.87, 4.28, 24.69], [-8.08, 3.23, 26.23], [-8.08, 0.69, 27.15], [-9.87, 3.23, 28.09], [-9.88, 0.69, 29.01], [-8.08, 4.74, 30.58], [-8.08, 1.73, 30.57], [-2.72, 0.67, 57.22], [-2.71, 0.67, 55.54], [-3.96, 4.36, 55.2], [-4.23, 1.84, 55.25], [-1.48, 2.09, 55.22], [-1.21, 4.6, 55.24], [-5.41, 3.22, 54.78], [-2.72, 0.68, 53.17], [-5.41, 3.22, 53.06], [-2.72, 0.67, 51.43], [-4.07, 4.49, 51.09], [-4.07, 1.94, 51.1], [-1.38, 1.95, 51.09], [-1.37, 4.5, 51.09], [-5.41, 3.22, 50.76], [-2.72, 0.67, 49.15], [-5.42, 3.22, 49.04], [-2.72, 0.67, 47.44], [-4.07, 4.49, 47.1], [-4.07, 1.94, 47.1], [-1.38, 1.95, 47.1], [-1.37, 4.5, 47.1], [-5.41, 3.22, 46.76], [-2.72, 0.67, 45.16], [-5.42, 3.22, 45.05], [-2.72, 0.67, 43.44], [-4.07, 4.49, 43.1], [-4.07, 1.94, 43.11], [-1.38, 1.95, 43.1], [-1.37, 4.5, 43.1], [-5.41, 3.22, 42.77], [-2.72, 0.67, 41.16], [-5.42, 3.22, 41.05], [-2.72, 0.67, 39.45], [-4.07, 4.49, 39.11], [-4.07, 1.94, 39.11], [-1.38, 1.95, 39.11], [-1.37, 4.5, 39.11], [-5.41, 3.22, 38.78], [-2.72, 0.69, 37.14], [-5.4, 3.22, 37.05], [-2.72, 0.66, 35.42], [-3.88, 4.38, 34.96], [-4.19, 1.8, 34.98], [-1.56, 2.08, 34.93], [-1.23, 4.67, 35.02], [-5.43, 3.21, 34.71], [-5.51, 3.23, 33.03], [-8.1, 0.67, 57.22], [-8.1, 0.67, 55.54], [-9.35, 4.36, 55.2], [-9.61, 1.84, 55.25], [-6.87, 2.09, 55.22], [-6.6, 4.6, 55.24], [-0.02, 3.22, 54.78], [-8.11, 0.68, 53.17], [-0.02, 3.22, 53.06], [-8.11, 0.67, 51.43], [-9.45, 4.49, 51.09], [-9.46, 1.94, 51.1], [-6.76, 1.95, 51.09], [-6.76, 4.5, 51.09], [-0.03, 3.22, 50.76], [-8.11, 0.67, 49.15], [-0.03, 3.22, 49.04], [-8.11, 0.67, 47.44], [-9.45, 4.49, 47.1], [-9.46, 1.94, 47.1], [-6.76, 1.95, 47.1], [-6.76, 4.5, 47.1], [-0.03, 3.22, 46.76], [-8.11, 0.67, 45.16], [-0.03, 3.22, 45.05], [-8.11, 0.67, 43.44], [-9.45, 4.49, 43.1], [-9.46, 1.94, 43.11], [-6.76, 1.95, 43.1], [-6.76, 4.5, 43.1], [-0.03, 3.22, 42.77], [-8.11, 0.67, 41.16], [-0.03, 3.22, 41.05], [-8.11, 0.67, 39.45], [-9.45, 4.49, 39.11], [-9.46, 1.94, 39.11], [-6.76, 1.95, 39.11], [-6.76, 4.5, 39.11], [-0.03, 3.22, 38.78], [-8.11, 0.69, 37.19], [-0.04, 3.21, 37.05], [-8.1, 0.66, 35.47], [-9.25, 4.36, 35.05], [-9.59, 1.77, 35.03], [-6.97, 2.1, 35.02], [-6.61, 4.69, 35.06], [-0.02, 3.21, 34.71], [-10.7, 3.25, 33.03]], "largest_force_eV_per_A": 0.057}, "notes_on_the_results": {"warnings": ["WO₃'s bare levels, and so the dipole, are those of its partly filled plane, and may be far from a real surface's. So may the line-up, where the crystals hardly bond.", "In r²SCAN's narrower gaps the two crystals' bands overlap, so charge that passes between them may make the offsets too small."]}, "run_times": ["structure search with the learned potential PET-MAD and D3 (168 atoms): 416 s on 16 vCPUs (AMD EPYC).", "r²SCAN+rVV10 potentials and edges of a bulk crystal in our DFT code, 2 runs (8 atoms): 7 to 8 s each on 16 vCPUs (Intel Xeon).", "HSE06 band edges of a bulk crystal in our DFT code, 2 runs (8 atoms): 5 to 13 s each on 16 vCPUs (AMD EPYC, Intel Xeon).", "r²SCAN+rVV10 relaxation of a slab in our DFT code, 3 runs (72 to 168 atoms): 92 to 794 s each on 16 vCPUs (AMD EPYC, Intel Xeon).", "r²SCAN+rVV10 single point of a slab in our DFT code, 3 runs (72 to 168 atoms): 30 to 220 s each on 16 vCPUs (AMD EPYC)."]}